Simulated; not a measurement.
{"reaction": "TaH3Cp2 + SiH2Cl2 → TaH2Cp2Cl + SiH3Cl", "what": "Exchange of ligands in the gas: H on Ta changes places with Cl on the Si of SiH2Cl2.", "abbreviations": {"Cp": "cyclopentadienyl, C5H5"}, "about": "One reaction of two uncharged molecules in the gas. The first is a precursor for atomic layer or chemical vapour deposition, a fragment of one or the product of its earlier exchanges, and the other a co-reactant, etchant, by-product or radical that it may meet. Such reactions run where doses overlap, and are only analogues of those on a surface. The reaction was listed by rule, so the same pair may react faster in another way, and its molecules may never have been made. Each is taken as a monomer, though some, such as BH3 and many of Al's, dimerise. Formulas show which atoms are joined, and no multiple bonds.", "method": {"program": "PySCF 2.15.1, in Gaussian basis sets with density fitting. Elements beyond Kr have scalar-relativistic core potentials, and lighter ones no relativity.", "search": "The learned potential OrbMol-v2 searched each molecule's shapes, conformers and spins. It sought the path from random guesses with the bonds half made, and by drawing the free molecules together, and followed each saddle down on both sides. Isomers of one complex are taken to interconvert freely.", "structures": "The lowest few forms of each molecule and the lowest path's saddles were relaxed in ωB97X-D3(BJ), in def2-TZVP with def2-SVP on C and H. So were that path's intermediates, and the reactants' complex and the deepest one where the potential binds them by over 34 kJ/mol, in one whole spin. That functional also gave the harmonic vibrations (by finite differences), the dipoles, the Mayer bond orders and the Hirshfeld charges, whose free atoms are spherical, spin-restricted Hartree–Fock ones.", "energies": "Single points on those structures in def2-TZVPD, with no counterpoise correction. ωB97M-V is the main method, and each molecule has the spin that is lowest in it. Open shells are unrestricted, and so is a singlet saddle, pair's complex or molecule with a partly filled d shell, where ωB97X-D3(BJ) finds that lower. Those states were tested for stability only in that functional, from which the others start. The d⁰ molecules of Cr, Ru and Os were tested too, unless a doubt says otherwise, but are taken as open shells only where all four functionals prefer that by 8 kJ/mol or more, since exact exchange favours it. Other singlet molecules are restricted and untested. r²SCAN has no exact exchange, and usually puts barriers too low. Spin–orbit coupling is left out, but for the levels of free O, OH and halogen atoms, which are from separate first-order PBE0 runs in our DFT code.", "thermal_terms": "Ideal gases at 1 bar, of rigid rotors with unscaled harmonic vibrations, each in one conformer. The entropy of modes under about 100 cm⁻¹ is damped by Grimme's formula. All the methods share these terms.", "rates": "Transition-state theory from the free reactants over each saddle, with Eckart's tunnelling. That is in series with their meeting, as hard spheres 5 Å across, and with the products' parting, by detailed balance with such a meeting (or for a single product, with its falling apart at kT/h). They're forward rates, in the limit of high pressure, with any complex in a steady state. An error of 10 kJ/mol changes one eightfold at 300 °C. The shared entropies' error can be tenfold too, and isn't in the spread."}, "known_errors": ["Against measurements on small molecules, ωB97M-V missed three of our five marks. Its reaction enthalpies are off by 7 kJ/mol on average (8%) in 27 cases with no transition metal, which passed, and by 20 (24%) in 14 with one, which missed. Its 16 rates of abstraction are off threefold on average, which passed. Its 12 other rates are off twentyfold, and their changes between like cases by 106%, which missed. The worst are its only two of transition metals: Ti(NMe2)4 with NH3 is ten million times too slow, for no known reason, and Fe(CO)4 with H2, which changes spin, 20,000 times too fast. Its 20 activation energies are off by 7 kJ/mol (42%), which missed. In that order CCSD(T), which lacks that Ti case, is off by 6%, 16%, elevenfold, eightfold and 21%. Four more cases have no calculated rate. Nearly all the rates are of silanes and germanes, and none is of Mo, W, Ru, Rh or Ir, nor of an exchange between centres, a silylation, an addition to an oxo or a transfer of O.", "In 47 random cases with a rate, most of them small, a separate search from other random starts gave one over ten times higher in 1 (2%), by 300,000 times, and over ten times lower in 2.", "DFT refines only the potential's lowest saddle for a stage, unless that fails. "], "molecules": {"TaH3Cp2": {"spin": "singlet", "reacting_bonds": ["Ta–H 1.77 Å, order 0.92"], "charges_e": ["Ta +0.25"], "dipole_D": 2.84, "symmetry_number": 2}, "SiH2Cl2": {"spin": "singlet", "reacting_bonds": ["Si–Cl 2.04 Å, order 1.18"], "charges_e": ["Si +0.35"], "dipole_D": 1.23, "symmetry_number": 2}, "TaH2Cp2Cl": {"spin": "singlet", "reacting_bonds": ["Ta–Cl 2.49 Å, order 0.84"], "charges_e": ["Ta +0.35"], "dipole_D": 5.29, "symmetry_number": 1}, "SiH3Cl": {"spin": "singlet", "reacting_bonds": ["Si–H 1.48 Å, order 0.95"], "charges_e": ["Si +0.34"], "dipole_D": 1.34, "symmetry_number": 3}}, "reaction_enthalpy_at_298_K_kJ_mol": {"ωB97M-V": 9.5, "PW6B95-D3(BJ)": 5.0, "PBE0-D3(BJ)": 10.3, "r²SCAN-D4": 10.5, "range": "5.5 kJ/mol, 62% of their mean size", "signs": "agree"}, "of_which_zero_point_kJ_mol": 0.8, "reaction_entropy_at_298_K_J_mol_K": 0.0, "ωB97M-V_reaction_free_energy_at_1_bar_kJ_mol": {"100 °C": 9.6, "200 °C": 9.8, "300 °C": 10.1, "400 °C": 10.3}, "paths": [{"whole_spin": "singlet", "tries": 232, "path": "The lowest found. A lower one may exist.", "stages": [{"imaginary_mode_cm-1": "103i", "enthalpy_over_the_free_reactants_at_298_K_kJ_mol": {"ωB97M-V": 77.5, "PW6B95-D3(BJ)": 59.0, "PBE0-D3(BJ)": 75.3, "r²SCAN-D4": 80.3, "range": "21.3 kJ/mol, 29% of their mean size", "signs": "agree"}, "of_which_zero_point_kJ_mol": 9.3, "entropy_at_298_K_J_mol_K": -170.1, "parting": ["Ta–H 2.31 Å, order 0.18", "Si–Cl 2.45 Å, order 0.47"], "forming": ["Ta–Cl 2.78 Å, order 0.49", "Si–H 1.48 Å, order 0.75"], "other_bonds_between_the_two": ["Ta–Si 3.40 Å, order 0.13"], "charge_on_the_first_reactants_atoms_e": 0.38, "structure_Å": "Ta 0.00 0.00 0.00; C -1.87 1.57 0.10; H -2.06 2.22 -0.75; C -2.35 0.25 0.28; H -3.01 -0.28 -0.41; C -1.85 -0.24 1.52; H -2.07 -1.21 1.96; C -1.03 0.76 2.08; H -0.49 0.70 3.03; C -1.07 1.89 1.23; H -0.53 2.81 1.38; C -0.19 -1.94 -1.48; H -0.66 -1.86 -2.46; C -0.83 -2.26 -0.26; H -1.90 -2.45 -0.14; C 0.14 -2.25 0.77; H -0.03 -2.46 1.83; C 1.41 -2.00 0.17; H 2.37 -1.95 0.68; C 1.20 -1.81 -1.21; H 1.98 -1.60 -1.94; H 1.98 0.26 -1.16; H 1.32 0.27 1.12; H -0.28 0.53 -1.64; Cl 4.53 -0.55 -0.98; Si 3.14 1.09 -0.75; H 3.64 2.00 -1.79; H 3.43 1.42 0.65; Cl 1.14 2.49 -0.49"}]}], "rates": {"°C": [100, 200, 300, 400], "log10_rate_constant_cm3_per_molecule_and_s": {"ωB97M-V": [-26.2, -23.8, -22.2, -21.1], "PW6B95-D3(BJ)": [-23.6, -21.8, -20.5, -19.6], "PBE0-D3(BJ)": [-25.9, -23.6, -22.0, -20.9], "r²SCAN-D4": [-26.6, -24.1, -22.5, -21.3], "range": [3.0, 2.3, 2.0, 1.7]}, "ωB97M-V_log10_chance_per_collision": [-16.6, -14.3, -12.7, -11.6], "ωB97M-V_limited_at_300_°C_by": "a saddle", "ωB97M-V_tunnelling_factor_at_the_highest_saddle": [1.0, 1.0, 1.0, 1.0]}, "doubts": ["Some of these results are doubtful; see the notes after them."], "notes_on_the_results": {"doubts": ["On the potential the singlet saddle's descent towards the reactants stops in a strained form, about 24 kJ/mol over them. The way between the two wasn't sought, so the barrier may be higher."]}, "run_times": ["search over shapes, conformers and spins, with the learned potential OrbMol-v2, 4 runs (5 to 24 atoms): 12 to 236 s each on 4 vCPUs (AMD EPYC, Intel Xeon).", "ωB97X-D3(BJ) relaxations and vibrations, and single points in four functionals, in PySCF, 2 runs (24 atoms): 2,384 to 2,436 s each on 8 vCPUs (AMD EPYC).", "ωB97X-D3(BJ) relaxations and vibrations, and single points in four functionals, in PySCF, 2 runs (5 atoms): 37 to 66 s each on 4 vCPUs (AMD EPYC).", "search for a reaction's path, with the learned potential OrbMol-v2, 2 runs (29 atoms): 2,824 to 4,138 s each on 16 vCPUs (AMD EPYC).", "ωB97X-D3(BJ) saddle search and vibrations, and single points in four functionals, in PySCF (29 atoms): 5,387 s on 16 vCPUs (AMD EPYC)."]}